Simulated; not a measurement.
{"reaction": "RhCl(PF3) + HI → RhHClI(PF3)", "what": "Oxidative addition in the gas: the metal inserts into the I–H bond of HI.", "about": "One reaction of two uncharged molecules in the gas. The first is a precursor for atomic layer or chemical vapour deposition, a fragment of one or the product of its earlier exchanges, and the other a co-reactant, etchant, by-product or radical that it may meet. Such reactions run where doses overlap, and are only analogues of those on a surface. The reaction was listed by rule, so the same pair may react faster in another way, and its molecules may never have been made. Each is taken as a monomer, though some, such as BH3 and many of Al's, dimerise. Formulas show which atoms are joined, and no multiple bonds.", "method": {"program": "PySCF 2.15.1, in Gaussian basis sets with density fitting. Elements beyond Kr have scalar-relativistic core potentials, and lighter ones no relativity.", "search": "The learned potential OrbMol-v2 searched each molecule's shapes, conformers and spins. It sought the path from random guesses with the bonds half made, and by drawing the free molecules together, and followed each saddle down on both sides. Isomers of one complex are taken to interconvert freely.", "structures": "The lowest few forms of each molecule and the lowest path's saddles were relaxed in ωB97X-D3(BJ), in def2-TZVP with def2-SVP on C and H. So were that path's intermediates, and the reactants' complex and the deepest one where the potential binds them by over 34 kJ/mol, in one whole spin. That functional also gave the harmonic vibrations (by finite differences), the dipoles, the Mayer bond orders and the Hirshfeld charges, whose free atoms are spherical, spin-restricted Hartree–Fock ones.", "energies": "Single points on those structures in def2-TZVPD, with no counterpoise correction. ωB97M-V is the main method, and each molecule has the spin that is lowest in it. Open shells are unrestricted, and so is a singlet saddle, pair's complex or molecule with a partly filled d shell, where ωB97X-D3(BJ) finds that lower. Those states were tested for stability only in that functional, from which the others start. The d⁰ molecules of Cr, Ru and Os were tested too, unless a doubt says otherwise, but are taken as open shells only where all four functionals prefer that by 8 kJ/mol or more, since exact exchange favours it. Other singlet molecules are restricted and untested. r²SCAN has no exact exchange, and usually puts barriers too low. Spin–orbit coupling is left out, but for the levels of free O, OH and halogen atoms, which are from separate first-order PBE0 runs in our DFT code.", "CCSD(T)": "On restricted Hartree–Fock orbitals with a frozen core, in def2-TZVPP, plus MP2's change on going to def2-QZVPP. It isn't extrapolated to a complete basis. Transition metals' outer s and p shells, and the d shells of Ga to Br and In to I, are correlated in these valence bases with no counterpoise correction, which overbinds their saddles and complexes (by up to 26 kJ/mol, or 39%, in a few tests in MP2).", "thermal_terms": "Ideal gases at 1 bar, of rigid rotors with unscaled harmonic vibrations, each in one conformer. The entropy of modes under about 100 cm⁻¹ is damped by Grimme's formula. All the methods share these terms.", "rates": "Transition-state theory from the free reactants over each saddle, with Eckart's tunnelling. That is in series with their meeting, as hard spheres 5 Å across, and with the products' parting, by detailed balance with such a meeting (or for a single product, with its falling apart at kT/h). They're forward rates, in the limit of high pressure, with any complex in a steady state. An error of 10 kJ/mol changes one eightfold at 300 °C. The shared entropies' error can be tenfold too, and isn't in the spread."}, "known_errors": ["Against measurements on small molecules, ωB97M-V missed three of our five marks. Its reaction enthalpies are off by 7 kJ/mol on average (8%) in 27 cases with no transition metal, which passed, and by 20 (24%) in 14 with one, which missed. Its 16 rates of abstraction are off threefold on average, which passed. Its 12 other rates are off twentyfold, and their changes between like cases by 106%, which missed. The worst are its only two of transition metals: Ti(NMe2)4 with NH3 is ten million times too slow, for no known reason, and Fe(CO)4 with H2, which changes spin, 20,000 times too fast. Its 20 activation energies are off by 7 kJ/mol (42%), which missed. In that order CCSD(T), which lacks that Ti case, is off by 6%, 16%, elevenfold, eightfold and 21%. Four more cases have no calculated rate. Nearly all the rates are of silanes and germanes, and none is of Mo, W, Ru, Rh or Ir, nor of an exchange between centres, a silylation, an addition to an oxo or a transfer of O.", "In 47 random cases with a rate, most of them small, a separate search from other random starts gave one over ten times higher in 1 (2%), by 300,000 times, and over ten times lower in 2.", "DFT refines only the potential's lowest saddle for a stage, unless that fails. "], "molecules": {"RhCl(PF3)": {"spin": "triplet", "other_spins_over_it_kJ_mol": {"singlet, as one determinant that mixes spins (⟨S²⟩ is 0.83 in ωB97M-V), so the pure spin's gap can be twice this": {"ωB97M-V": 23.7, "PW6B95-D3(BJ)": 21.1, "PBE0-D3(BJ)": 24.2, "r²SCAN-D4": 28.0}}, "charges_e": ["Rh +0.35"], "dipole_D": 4.16, "symmetry_number": 3}, "HI": {"spin": "singlet", "reacting_bonds": ["I–H 1.61 Å, order 0.99"], "charges_e": ["I -0.06"], "dipole_D": 0.51, "symmetry_number": 1}, "RhHClI(PF3)": {"spin": "singlet", "reacting_bonds": ["Rh–I 2.55 Å, order 1.00", "Rh–H 1.50 Å, order 0.91"], "charges_e": ["Rh +0.29"], "dipole_D": 1.84, "symmetry_number": 1}}, "the_parted_bond_in_the_product": "I–H 3.00 Å, order 0.00", "reaction_enthalpy_at_298_K_kJ_mol": {"ωB97M-V": -144.2, "PW6B95-D3(BJ)": -156.3, "PBE0-D3(BJ)": -162.3, "r²SCAN-D4": -197.2, "CCSD(T)": -181.0, "range": "53.0 kJ/mol, 32% of their mean size", "signs": "agree"}, "of_which_zero_point_kJ_mol": 11.6, "reaction_entropy_at_298_K_J_mol_K": -151.5, "ωB97M-V_reaction_free_energy_at_1_bar_kJ_mol": {"100 °C": -87.4, "200 °C": -71.8, "300 °C": -56.2, "400 °C": -40.8}, "paths": [{"whole_spin": "singlet", "tries": 64, "path": "The lowest found. A lower one may exist.", "stages": [{"no_barrier": "On the potential the free reactants can fall together into the product with no barrier. ωB97X-D3(BJ) single points at 23 places on that approach, from +23 to -178 kJ/mol over those molecules in their lowest spins, show none over 4 kJ/mol, though one between two of them wouldn't show, and that functional and basis tend to bind more than ωB97M-V does."}]}, {"whole_spin": "triplet", "tries": 64, "path": "The lowest found. A lower one may exist.", "stages": [{"no_saddle_in_DFT": "On the potential the free reactants can fall together into the product with no barrier. ωB97X-D3(BJ) single points at 20 places on that approach, from +1 to -53 kJ/mol over those molecules in their lowest spins, rise by 9 kJ/mol, so there may be a barrier of up to about that, but a search from their top found no saddle of this reaction."}], "lowest_complexes_found": [{"what": "the reactants' complex", "enthalpy_over_the_free_reactants_at_298_K_kJ_mol": {"ωB97M-V": -49.7, "PW6B95-D3(BJ)": -52.2, "PBE0-D3(BJ)": -54.4, "r²SCAN-D4": -60.0, "range": "10.3 kJ/mol, 19% of their mean size", "signs": "agree"}, "entropy_at_298_K_J_mol_K": -121.1, "parting": ["I–H 1.61 Å, order 0.95"], "forming": ["Rh–I 2.77 Å, order 0.47", "Rh–H 3.14 Å, order 0.00"], "charge_on_the_first_reactants_atoms_e": -0.19, "spin_on_them": 1.88}]}], "rates": {"whole_spin": "singlet", "no_saddle": "The methods enter only by the reaction's free energy, so their agreement says nothing of the rate's error.", "°C": [100, 200, 300, 400], "log10_rate_constant_cm3_per_molecule_and_s": {"hard spheres": [-9.6, -9.6, -9.5, -9.5]}, "ωB97M-V_log10_chance_per_collision": [0.0, 0.0, 0.0, 0.0], "ωB97M-V_limited_at_300_°C_by": "the reactants' meeting, so this is only a ceiling, and the need to line up can make the real rate far lower"}, "doubts": ["A single product has to lose its energy in collisions, so at a reactor's low pressure the rate can be far lower, or the product may fall apart in another way.", "Some of these results are doubtful; see the notes after them."], "notes_on_the_results": {"doubts": ["A stage of the triplet path has no saddle in DFT, and its rate takes that stage to be no bottleneck.", "The rate is the singlet path's, which the reactants in their lowest spins can reach only by a change of spin. That crossing wasn't calculated, and can make it far slower."]}, "run_times": ["search over shapes, conformers and spins, with the learned potential OrbMol-v2, 3 runs (2 to 8 atoms): 7 to 26 s each on 4 vCPUs (Intel Xeon).", "ωB97X-D3(BJ) relaxations and vibrations, and single points in four functionals, in PySCF, 2 runs (6 to 8 atoms): 1,642 to 6,324 s each on 16 vCPUs (AMD EPYC, Intel Xeon).", "ωB97X-D3(BJ) relaxations and vibrations, and single points in four functionals, in PySCF (2 atoms): 11 s on 4 vCPUs (AMD EPYC).", "search for a reaction's path, with the learned potential OrbMol-v2, 2 runs (8 atoms): 102 to 198 s each on 16 vCPUs (AMD EPYC).", "ωB97X-D3(BJ) single points along a path, in PySCF (8 atoms): 1,044 s on 8 vCPUs (AMD EPYC).", "ωB97X-D3(BJ) single points along a path, and a saddle search from its top, in PySCF (8 atoms): 8,950 s on 8 vCPUs (AMD EPYC).", "ωB97X-D3(BJ) relaxation of a complex, its vibrations, and single points in four functionals, in PySCF (8 atoms): 1,652 s on 8 vCPUs (AMD EPYC).", "CCSD(T) in a triple-zeta basis, and MP2 in that and a quadruple-zeta one, in PySCF, 2 runs (6 to 8 atoms): 1,952 to 2,657 s each on 16 vCPUs (AMD EPYC).", "CCSD(T) in a triple-zeta basis, and MP2 in that and a quadruple-zeta one, in PySCF (2 atoms): 5 s on 4 vCPUs (AMD EPYC)."]}